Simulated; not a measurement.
{"material": "I4/mmm WSi₂(001) on Cmcm SnSe(010)", "family": "metals on semiconductors and insulators", "design": {"substrate": "SnSe Cmcm", "film": "WSi2", "fit": 1}, "method": "One abrupt interface between two stoichiometric slabs in vacuum, at 0 K, with the film strained to the substrate. Indices are on the axes of each space group's standard setting. Each crystal was relaxed beforehand in r²SCAN+rVV10 in VASP. The learned potential PET-MAD ranked its faces and endings, and with D3 chose the arrangement, and but for magnetic metals and some other magnets set the film's thinning and inner displacements and each slab's far face, which DFT holds as they are. r²SCAN+rVV10 in our DFT code (PAW, 480 eV, dipole correction) relaxed up to 6 Å on each side of the interface, and the same atoms of each slab alone, for up to three pairs of endings. The values are those of the pair with the highest work of separation less the cost of its two cuts, which is the potential's less what the bare slabs gain in DFT. Band edges are those of the unstrained bulk crystals in HSE06, plus any spin–orbit shift from r²SCAN in VASP, lined up by the atoms' potentials in each slab's middle, and followed to the interface along any field there.", "check_against_measurements": {"summary": "The barriers were compared with published measurements on 249 pairs, whatever face was measured and with a pair's two barriers related by its measured gap, and were 0.45 eV off for electrons and 0.53 for holes (root mean square), with the largest misses on wide gaps. Their differences between two substrates under one metal beat predicting none, though for electrons only narrowly without the gaps of over 5 eV, but those between two metals on one substrate didn't: they were 0.44 eV off against 0.38, though 70% of those measured at 0.2 eV or more had the right sign. The works were compared with those of 62 pairs, mostly from liquid drops on ceramics or glass and then raised by 28% (the median by which the solid metals' calculated surface energies exceed their liquids' measured surface tensions), and were 0.76 J/m² too high on average, most of all on nitrides, SiC and diamond, and their differences were worse than predicting none (1.04 against 0.54 J/m²). The dipole is unchecked. Where two metals' barriers were calculated to differ by 0.65 eV or more, the measured difference was typically a third of that, so a ranking of metals is the calculation's, and may not hold in real contacts. The 25 electron barriers that were calculated at 0.6 eV or less, with 1.5 eV or more for holes, were 0.5 eV too low on average. About a fifth of the library was added after this comparison: most of its magnets, ordered alloys and semimetals, every crystal of over 24 atoms, and those with Pr, Nd or a noble gas. Eleven electron barriers with those metals, seven of them Cr's, were then 0.77 eV off, or 0.43 without Cr on BN, which was 2.2 eV too low. Three more were stopped unfinished.", "properties": {"electron barrier": {"bar": "missed, with an error in a change of substrate of 0.63 eV, against a bar of 0.40 and 1.31 for predicting no change", "least_change_taken_as_resolved": "0.65 eV"}, "hole barrier": {"bar": "missed, with an error in a change of substrate of 0.80 eV, against a bar of 0.40 and 1.71 for predicting no change", "least_change_taken_as_resolved": "0.8 eV"}}, "failed": {"a barrier's change between two metals on one substrate": "an error of 0.44 eV, against a bar of 0.40 and 0.38 for predicting no change", "work of separation": "an error in a change of 1.04 J/m², against a bar of 0.45 and 0.54 for predicting no change"}}, "known_limit": "Against measurements of liquid metals on crystals with a gap, this method's works of separation did worse than predicting no change. They are those of ideal, clean faces, and can be many times the measured ones, above all on diamond, SiC and nitrides. Our DFT code often warns that a k-mesh, which is shifted off Γ, lacks the crystal's symmetry. For 107 bulk crystals with that warning, the HSE06 gaps were within 0.1 eV of VASP's. Its effect on the slabs is untested.", "warnings": ["Nothing tests how far the two crystals would react in time, or whether this interface could be grown. Other faces, endings or oxygen contents can give very different values."], "caution": "Some of these results are doubtful; see the notes after them.", "substrate": {"formula": "SnSe", "space_group": "Cmcm", "lattice_lengths_A": [4.255, 11.738, 4.228], "face": "(010)", "cells_in_the_ending": 1, "outer_planes_before_relaxing": "SnSe, SnSe at 2.8 Å", "on_the_relaxed_bare_face": "each element's outermost atom lies at a depth of 0.0 Å for Sn and 0.2 Å for Se", "hse06_gap_eV": 0.49, "r2scan_rvv10_gap_without_spin_orbit_coupling_eV": 0.32, "spin_orbit_coupling_included": true, "bare_ionisation_energy_eV": 4.44, "bare_electron_affinity_eV": 3.95}, "film": {"formula": "WSi2", "space_group": "I4/mmm", "lattice_lengths_A": [3.204, 3.204, 7.795], "face": "(001)", "cells_in_the_ending": 1, "outer_planes_before_relaxing": "Si, W at 1.3 Å, Si at 2.6 Å", "on_the_relaxed_bare_face": "each element's outermost atom lies at a depth of 0.0 Å for Si and 1.2 Å for W", "note": "The lattice lengths are the unstrained crystal's, and the bare levels the strained film's.", "bare_work_function_eV": 4.63}, "fit": "9 cells of WSi₂(001) on 5 of SnSe(010), with [010] along [10-2], in 90.0 Å² and 161 atoms; the film is strained by −1.0% and −1.6% in the plane and +0.7% along its normal", "values": {"electron_barrier_eV": -0.08, "hole_barrier_eV": 0.57, "work_of_separation_J_per_m2": 1.0, "shortest_distance_across_A": 2.37, "interface_dipole_eV": 0.76}, "standard_errors": {"electron_barrier_eV": 0.2, "hole_barrier_eV": 0.2, "interface_dipole_eV": 0.2}, "definitions": {"electron_barrier_eV": "The substrate's conduction edge less the Fermi level.", "hole_barrier_eV": "The Fermi level less the substrate's valence edge.", "work_of_separation_J_per_m2": "The energy to part the interface into two relaxed slabs, with the film still strained.", "shortest_distance_across_A": "The shortest distance between an atom of the substrate and one of the film.", "interface_dipole_eV": "How far joining raises the film's levels against the substrate's, from where a common vacuum level puts them.", "standard_errors": "Rough allowances for tied endings, a field in a slab, charge in r²SCAN's bands or a semimetal's gap on the k-mesh. They aren't statistical, and leave out the method's own error."}, "search": ["the learned potential PET-MAD, with D3's dispersion, relaxed 32 placings, and has a work of separation of 0.95 J/m² for this one", "SnSe ends, before relaxing and in one cell of its face, in SnSe, SnSe at 2.8 Å", "WSi₂ ends, before relaxing and in one cell of its face, in Si, W at 1.3 Å, Si at 2.6 Å"], "other_endings": [], "bonding": "shortest distance across 2.37 Å (Si–Se, the film's atom first); contacts within 1.17 times their covalent radii and 0.7 Å of both atoms' shortest: Si–Se 2.2 per nm² at 2.37–2.40 Å, Si–Sn 7.8 per nm² at 2.67–2.81 Å", "structure": {"cell_A": [[-8.457, 4.255, 0.0], [-4.228, -8.51, 0.0], [0.0, 0.0, 48.0]], "symbols": "Sn Se Se Sn Sn Se Se Sn Sn Se Se Sn Sn Se Se Sn Sn Se Se Sn Sn Se Se Sn Sn Se Se Sn Sn Se Se Sn Sn Se Se Sn Sn Se Se Sn Sn Se Se Sn Sn Se Se Sn Sn Se Se Sn Sn Se Se Sn Sn Se Se Sn Sn Se Se Sn Sn Se Se Sn Sn Se Se Sn Sn Se Se Sn Sn Se Se Sn Si W Si Si W Si Si W Si Si W Si Si W Si Si W Si Si W Si Si W Si Si W Si Si W Si Si W Si Si W Si Si W Si Si W Si Si W Si Si W Si Si W Si Si W Si Si W Si Si W Si Si W Si Si W Si Si W Si Si W Si Si W Si Si W Si Si W Si", "substrate_atoms": 80, "positions_from_the_learned_potential_A": [[-7.54, -4.42, 7.16], [-5.26, -2.2, 7.41], [-7.38, -4.33, 9.86], [-5.44, -2.32, 10.11], [-7.4, -2.13, 13.1], [-5.29, -4.26, 13.34], [-7.4, -2.13, 15.8], [-5.29, -4.26, 16.05], [-7.4, -4.26, 18.97], [-5.29, -2.13, 19.21], [-7.4, -4.26, 21.67], [-5.29, -2.13, 21.92], [-7.4, -1.57, 24.8], [-5.33, 0.26, 25.12], [-7.54, -1.94, 27.52], [-5.4, -3.61, 28.22], [-7.54, -0.17, 7.16], [-5.26, 2.06, 7.41], [-7.38, -0.08, 9.86], [-5.44, 1.94, 10.11], [-7.4, 2.13, 13.1], [-5.29, 0.0, 13.34], [-7.4, 2.13, 15.8], [-5.29, 0.0, 16.05], [-7.4, 0.0, 18.97], [-5.29, 2.13, 19.21], [-7.4, 0.0, 21.67], [-5.29, 2.13, 21.92], [-7.32, 2.65, 24.52], [-9.54, -4.08, 25.18], [-7.12, 2.36, 28.1], [-5.09, 0.24, 27.92], [-3.31, -4.42, 7.16], [-9.49, 2.06, 7.41], [-3.16, -4.33, 9.86], [-1.21, -2.32, 10.11], [-3.17, -2.13, 13.1], [-9.51, 0.0, 13.34], [-3.17, -2.13, 15.8], [-9.51, 0.0, 16.05], [-3.17, -4.26, 18.97], [-1.06, -2.13, 19.21], [-3.17, -4.26, 21.67], [-1.06, -2.13, 21.92], [-3.15, -1.59, 24.8], [-0.89, 0.23, 25.2], [-3.06, -1.83, 27.5], [-9.42, 0.39, 28.16], [-3.31, -0.17, 7.16], [-5.26, -6.45, 7.41], [-3.16, -0.08, 9.86], [-5.44, -6.57, 10.11], [-7.4, -6.38, 13.1], [-1.06, 0.0, 13.34], [-7.4, -6.38, 15.8], [-1.06, 0.0, 16.05], [-3.17, 0.0, 18.97], [-5.29, -6.38, 19.21], [-3.17, 0.0, 21.67], [-5.29, -6.38, 21.92], [-7.28, -5.88, 24.86], [-5.24, -3.99, 25.21], [-7.36, -6.26, 27.56], [-1.21, 0.31, 27.86], [-11.76, -4.42, 7.16], [-9.49, -2.2, 7.41], [-11.61, -4.33, 9.86], [-9.67, -2.32, 10.11], [-3.17, -6.38, 13.1], [-9.51, -4.26, 13.34], [-3.17, -6.38, 15.8], [-9.51, -4.26, 16.05], [-11.63, -4.26, 18.97], [-9.51, -2.13, 19.21], [-11.63, -4.26, 21.67], [-9.51, -2.13, 21.92], [-3.18, -5.62, 24.54], [-9.49, 0.28, 25.25], [-3.38, -6.2, 28.06], [-9.67, -3.75, 27.85], [-9.45, -3.37, 40.84], [-8.75, -5.5, 39.53], [-9.46, -3.37, 38.28], [-8.76, -5.5, 36.96], [-9.46, -3.37, 35.66], [-8.76, -5.51, 34.36], [-9.45, -3.38, 33.07], [-8.76, -5.51, 31.78], [-9.47, -3.4, 30.52], [-3.82, -6.21, 40.84], [-11.57, -4.08, 39.53], [-3.82, -6.21, 38.28], [-11.57, -4.08, 36.96], [-3.82, -6.21, 35.66], [-11.57, -4.08, 34.37], [-3.82, -6.21, 33.06], [-11.57, -4.08, 31.8], [-3.76, -6.22, 30.47], [-6.64, -4.79, 40.84], [-5.94, -6.92, 39.53], [-6.64, -4.79, 38.28], [-5.94, -6.92, 36.96], [-6.64, -4.79, 35.66], [-5.94, -6.92, 34.36], [-6.64, -4.8, 33.05], [-5.93, -6.91, 31.77], [-6.64, -4.8, 30.49], [-8.05, -0.54, 40.84], [-7.34, -2.66, 39.53], [-8.05, -0.54, 38.28], [-7.35, -2.66, 36.96], [-8.05, -0.53, 35.66], [-7.34, -2.66, 34.36], [-8.04, -0.54, 33.06], [-7.34, -2.67, 31.79], [-8.04, -0.52, 30.51], [-2.41, -3.37, 40.84], [-10.16, -1.25, 39.53], [-2.41, -3.37, 38.28], [-10.16, -1.25, 36.96], [-2.41, -3.37, 35.66], [-10.16, -1.24, 34.36], [-2.42, -3.37, 33.06], [-10.15, -1.25, 31.81], [-2.43, -3.39, 30.51], [-5.23, -1.95, 40.84], [-4.53, -4.08, 39.53], [-5.23, -1.96, 38.28], [-4.53, -4.08, 36.96], [-5.23, -1.95, 35.66], [-4.53, -4.08, 34.36], [-5.23, -1.96, 33.04], [-4.52, -4.09, 31.79], [-5.22, -1.93, 30.45], [-6.64, 2.3, 40.84], [-5.94, 0.17, 39.53], [-6.64, 2.3, 38.28], [-5.94, 0.17, 36.96], [-6.64, 2.3, 35.66], [-5.94, 0.17, 34.36], [-6.65, 2.3, 33.06], [-5.95, 0.18, 31.79], [-6.69, 2.31, 30.47], [-1.0, -0.54, 40.84], [-8.75, 1.59, 39.53], [-1.0, -0.54, 38.28], [-8.76, 1.59, 36.96], [-1.0, -0.53, 35.66], [-8.76, 1.59, 34.36], [-1.01, -0.53, 33.06], [-8.77, 1.6, 31.81], [-0.97, -0.51, 30.5], [-3.82, 0.88, 40.84], [-3.12, -1.25, 39.53], [-3.82, 0.88, 38.28], [-3.12, -1.25, 36.96], [-3.82, 0.88, 35.66], [-3.12, -1.24, 34.36], [-3.82, 0.88, 33.05], [-3.12, -1.24, 31.78], [-3.84, 0.88, 30.49]], "relaxed_positions_A": [[-7.54, -4.42, 7.16], [-5.26, -2.2, 7.41], [-7.38, -4.33, 9.86], [-5.44, -2.32, 10.11], [-7.4, -2.13, 13.1], [-5.29, -4.26, 13.34], [-7.4, -2.13, 15.8], [-5.29, -4.26, 16.05], [-7.4, -4.26, 18.97], [-5.29, -2.13, 19.21], [-7.4, -4.26, 21.67], [-5.29, -2.13, 21.92], [-7.4, -1.63, 24.77], [-5.38, 0.21, 25.17], [-7.53, -2.02, 27.45], [-5.48, -3.67, 28.3], [-7.54, -0.17, 7.16], [-5.26, 2.06, 7.41], [-7.38, -0.08, 9.86], [-5.44, 1.94, 10.11], [-7.4, 2.13, 13.1], [-5.29, 0.0, 13.34], [-7.4, 2.13, 15.8], [-5.29, 0.0, 16.05], [-7.4, 0.0, 18.97], [-5.29, 2.13, 19.21], [-7.4, 0.0, 21.67], [-5.29, 2.13, 21.92], [-7.22, 2.51, 24.53], [-9.52, -4.19, 25.12], [-7.05, 2.39, 28.15], [-5.05, 0.18, 28.05], [-3.31, -4.42, 7.16], [-9.49, 2.06, 7.41], [-3.16, -4.33, 9.86], [-1.21, -2.32, 10.11], [-3.17, -2.13, 13.1], [-9.51, 0.0, 13.34], [-3.17, -2.13, 15.8], [-9.51, 0.0, 16.05], [-3.17, -4.26, 18.97], [-1.06, -2.13, 19.21], [-3.17, -4.26, 21.67], [-1.06, -2.13, 21.92], [-3.09, -1.62, 24.81], [-0.83, 0.13, 25.2], [-3.1, -1.81, 27.47], [-9.38, 0.35, 28.38], [-3.31, -0.17, 7.16], [-5.26, -6.45, 7.41], [-3.16, -0.08, 9.86], [-5.44, -6.57, 10.11], [-7.4, -6.38, 13.1], [-1.06, 0.0, 13.34], [-7.4, -6.38, 15.8], [-1.06, 0.0, 16.05], [-3.17, 0.0, 18.97], [-5.29, -6.38, 19.21], [-3.17, 0.0, 21.67], [-5.29, -6.38, 21.92], [-7.26, -5.91, 24.82], [-5.22, -4.04, 25.24], [-7.36, -6.32, 27.5], [-1.23, 0.23, 27.87], [-11.76, -4.42, 7.16], [-9.49, -2.2, 7.41], [-11.61, -4.33, 9.86], [-9.67, -2.32, 10.11], [-3.17, -6.38, 13.1], [-9.51, -4.26, 13.34], [-3.17, -6.38, 15.8], [-9.51, -4.26, 16.05], [-11.63, -4.26, 18.97], [-9.51, -2.13, 19.21], [-11.63, -4.26, 21.67], [-9.51, -2.13, 21.92], [-3.16, -5.64, 24.57], [-9.53, 0.2, 25.32], [-3.45, -6.25, 28.12], [-9.68, -3.73, 27.89], [-9.47, -3.37, 40.88], [-8.77, -5.49, 39.57], [-9.47, -3.37, 38.32], [-8.77, -5.49, 37.01], [-9.47, -3.37, 35.71], [-8.77, -5.5, 34.4], [-9.46, -3.39, 33.09], [-8.79, -5.55, 31.82], [-9.44, -3.45, 30.53], [-3.83, -6.2, 40.88], [-11.59, -4.08, 39.57], [-3.83, -6.2, 38.32], [-11.59, -4.08, 37.01], [-3.84, -6.2, 35.71], [-11.59, -4.07, 34.4], [-3.82, -6.2, 33.1], [-11.58, -4.08, 31.81], [-3.77, -6.23, 30.5], [-6.65, -4.78, 40.88], [-5.95, -6.91, 39.57], [-6.65, -4.79, 38.32], [-5.95, -6.91, 37.01], [-6.66, -4.78, 35.71], [-5.95, -6.9, 34.4], [-6.67, -4.78, 33.07], [-5.93, -6.87, 31.8], [-6.77, -4.76, 30.49], [-8.06, -0.53, 40.88], [-7.36, -2.66, 39.57], [-8.06, -0.53, 38.32], [-7.36, -2.66, 37.01], [-8.07, -0.53, 35.71], [-7.35, -2.65, 34.39], [-8.05, -0.5, 33.08], [-7.36, -2.66, 31.81], [-8.04, -0.48, 30.55], [-2.42, -3.37, 40.88], [-10.18, -1.24, 39.57], [-2.42, -3.37, 38.32], [-10.18, -1.24, 37.01], [-2.43, -3.37, 35.71], [-10.17, -1.24, 34.4], [-2.44, -3.39, 33.08], [-10.15, -1.27, 31.82], [-2.46, -3.41, 30.54], [-5.24, -1.95, 40.88], [-4.54, -4.08, 39.57], [-5.24, -1.95, 38.32], [-4.54, -4.08, 37.01], [-5.25, -1.95, 35.71], [-4.54, -4.07, 34.39], [-5.24, -1.95, 33.06], [-4.53, -4.11, 31.81], [-5.24, -1.92, 30.49], [-6.65, 2.31, 40.88], [-5.95, 0.18, 39.57], [-6.65, 2.31, 38.32], [-5.95, 0.18, 37.01], [-6.66, 2.31, 35.71], [-5.95, 0.18, 34.39], [-6.68, 2.3, 33.1], [-5.96, 0.22, 31.82], [-6.71, 2.33, 30.5], [-1.01, -0.53, 40.88], [-8.77, 1.6, 39.57], [-1.01, -0.53, 38.32], [-8.77, 1.6, 37.01], [-1.02, -0.53, 35.71], [-8.78, 1.6, 34.4], [-1.02, -0.5, 33.09], [-8.81, 1.65, 31.8], [-1.02, -0.44, 30.51], [-3.83, 0.89, 40.88], [-3.13, -1.24, 39.57], [-3.83, 0.89, 38.32], [-3.13, -1.24, 37.01], [-3.84, 0.89, 35.71], [-3.14, -1.24, 34.39], [-3.82, 0.88, 33.07], [-3.13, -1.23, 31.8], [-3.76, 0.84, 30.47]], "largest_force_eV_per_A": 0.095}, "notes_on_the_results": {"warnings": ["The Fermi level has reached r²SCAN's own conduction band, whose carriers hold it back, so the barriers are less sure. The edges are read just behind the relaxed atoms.", "A negative barrier's size isn't reliable, since the edges were corrected after the charge had settled, and the k-mesh misses the band's extremum. It means that there is little or no barrier, and that the other is about the gap."]}, "run_times": ["structure search with the learned potential PET-MAD and D3 (161 atoms): 182 s on 16 vCPUs (AMD EPYC).", "r²SCAN+rVV10 potentials and edges of a bulk crystal in our DFT code (4 atoms): 6 s on 16 vCPUs (AMD EPYC).", "HSE06 band edges of a bulk crystal in our DFT code (4 atoms): 9 s on 16 vCPUs (AMD EPYC).", "r²SCAN+rVV10 relaxation of a slab in our DFT code, 3 runs (80 to 161 atoms): 111 to 641 s each on 16 vCPUs (Intel Xeon).", "r²SCAN+rVV10 single point of a slab in our DFT code (161 atoms): 313 s on 60 vCPUs (AMD EPYC).", "r²SCAN+rVV10 single point of a slab in our DFT code, 2 runs (80 to 81 atoms): 87 to 434 s each on 16 vCPUs (Intel Xeon)."]}